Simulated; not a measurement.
{"material": "P4₂/nmc Zn₃P₂(001) on F-43m CdS(100)", "family": "junctions of semiconductors and insulators", "design": {"substrate": "CdS F-43m", "film": "Zn3P2", "fit": 1}, "method": "One abrupt interface between two stoichiometric slabs in vacuum, at 0 K, with the film strained to the substrate. Indices are on the axes of each space group's standard setting. Each crystal was relaxed beforehand in r²SCAN+rVV10 in VASP. The learned potential PET-MAD ranked its faces and endings, and with D3 chose the arrangement, and but for magnetic metals and some other magnets set the film's thinning and inner displacements and each slab's far face, which DFT holds as they are. r²SCAN+rVV10 in our DFT code (PAW, 480 eV, dipole correction) relaxed up to 6 Å on each side of the interface, and the same atoms of each slab alone, for up to three pairs of endings. The values are those of the pair with the highest work of separation less the cost of its two cuts, which is the potential's less what the bare slabs gain in DFT. Band edges are those of the unstrained bulk crystals in HSE06, plus any spin–orbit shift from r²SCAN in VASP, lined up by the atoms' potentials in each slab's middle, and followed to the interface along any field there.", "check_against_measurements": {"summary": "The valence offsets were compared with published measurements on 103 pairs, whatever face was measured, and the conduction offsets on 40, many of them derived from measured gaps. They were 0.91 and 0.93 eV off (root mean square). Half of the valence offsets were within 0.38 eV, but 19 missed by over 1 eV, and the worst by 3.9 eV. Sorted afterwards, those with a face that is said to be made neutral by a partly filled plane, or with a warning of a field, did no better than predicting no change, and those with a gap of over 6 eV were about 1.2 eV off. The work and the dipole are unchecked. About a fifth of the library was added after this comparison: most of its magnets, ordered alloys and semimetals, every crystal of over 24 atoms, and those with Pr, Nd or a noble gas.", "properties": {"valence offset": {"bar": "missed, with a mean error in a change of 0.92 eV, against a bar of 0.35 and 1.76 for predicting no change", "least_change_taken_as_resolved": "0.95 eV"}, "conduction offset": {"bar": "missed, with a mean error in a change of 0.70 eV, against a bar of 0.35 and 1.42 for predicting no change", "least_change_taken_as_resolved": "0.95 eV"}}}, "known_limit": "Our DFT code often warns that a k-mesh, which is shifted off Γ, lacks the crystal's symmetry. For 107 bulk crystals with that warning, the HSE06 gaps were within 0.1 eV of VASP's. Its effect on the slabs is untested.", "warnings": ["Only those faces of Zn₃P₂ that have small cells were tried, so it may have one of lower energy.", "Nothing tests how far the two crystals would react in time, or whether this interface could be grown. Other faces, endings or oxygen contents can give very different values."], "caution": "Some of these results are doubtful; see the notes after them.", "substrate": {"formula": "CdS", "space_group": "F-43m", "lattice_lengths_A": [5.862, 5.862, 5.862], "face": "(100)", "cells_in_the_ending": 2, "outer_planes_before_relaxing": "S, Cd₂ at 1.5 Å, S₂ at 2.9 Å", "on_the_relaxed_bare_face": "each element's outermost atom lies at a depth of 0.0 Å for S and 1.7 Å for Cd", "hse06_gap_eV": 2.11, "r2scan_rvv10_gap_without_spin_orbit_coupling_eV": 1.5, "spin_orbit_coupling_included": true, "bare_ionisation_energy_eV": 7.82, "bare_electron_affinity_eV": 5.71}, "film": {"formula": "Zn3P2", "space_group": "P4_2/nmc", "lattice_lengths_A": [7.996, 7.996, 11.306], "face": "(001)", "cells_in_the_ending": 1, "outer_planes_before_relaxing": "P₂, Zn₂ at 1.2 Å, Zn₄ at 1.6 Å, P₄ at 2.9 Å (the cut goes through a plane of P₄, and leaves it partly filled, with P₂)", "on_the_relaxed_bare_face": "each element's outermost atom lies at a depth of 0.0 Å for P and 0.5 Å for Zn", "note": "The lattice lengths are the unstrained crystal's, and the bare levels the strained film's.", "hse06_gap_eV": 1.17, "r2scan_rvv10_gap_without_spin_orbit_coupling_eV": 0.67, "spin_orbit_coupling_included": true, "bare_ionisation_energy_eV": 4.82, "bare_electron_affinity_eV": 3.65}, "fit": "1 cell of Zn₃P₂(001) on 4 of CdS(100), with [100] along [01-1], in 68.7 Å² and 144 atoms; the film is strained by +3.7% and +3.7% in the plane and −3.5% along its normal", "values": {"valence_offset_eV": 1.24, "conduction_offset_eV": 0.31, "work_of_separation_J_per_m2": 1.5, "shortest_distance_across_A": 2.29, "interface_dipole_eV": -1.75, "alignment": "staggered (type II), with the lower conduction edge in CdS and the higher valence edge in Zn₃P₂"}, "standard_errors": {}, "definitions": {"valence_offset_eV": "The film's valence edge less the substrate's.", "conduction_offset_eV": "The film's conduction edge less the substrate's.", "work_of_separation_J_per_m2": "The energy to part the interface into two relaxed slabs, with the film still strained.", "shortest_distance_across_A": "The shortest distance between an atom of the substrate and one of the film.", "interface_dipole_eV": "How far joining raises the film's levels against the substrate's, from where a common vacuum level puts them."}, "search": ["the learned potential PET-MAD, with D3's dispersion, relaxed 64 placings of 4 pairs of endings, and has a work of separation of 1.55 J/m² for this one", "CdS(100) is made neutral by a partly filled outer plane, and ends, before relaxing and in 2 cells of its face, in S, Cd₂ at 1.5 Å, S₂ at 2.9 Å", "Zn₃P₂ ends, before relaxing and in one cell of its face, in P₂, Zn₂ at 1.2 Å, Zn₄ at 1.6 Å, P₄ at 2.9 Å (the cut goes through a plane of P₄, and leaves it partly filled, with P₂)"], "other_endings": ["in the same DFT with Zn₃P₂ ending in Zn₂, P₂ at 1.2 Å, Zn₄ at 2.7 Å (the cut goes through a plane of P₄, and leaves it partly filled, with P₂), which ranks 0.08 J/m² behind: valence offset +1.04 eV, conduction offset +0.10 eV, dipole −3.34 eV and work of separation 1.43 J/m², with a bare ionisation energy of 3.44 eV for Zn₃P₂ and Zn–S nearest across (its joined cell's furthest atom, of Zn, moved 4.80 Å; less sure, for a rearranged joined cell and the start of a reaction or of mixing)", "in the same DFT with CdS ending in Cd, S₂ at 1.5 Å, Cd₂ at 2.9 Å and Zn₃P₂ ending in Zn₂, P₂ at 1.2 Å, Zn₄ at 2.7 Å (the cut goes through a plane of P₄, and leaves it partly filled, with P₂), which ranks 0.57 J/m² behind: valence offset +2.17 eV, conduction offset +1.23 eV, dipole −0.59 eV and work of separation 0.64 J/m², with a bare ionisation energy of 6.21 eV for CdS, a bare ionisation energy of 3.44 eV for Zn₃P₂ and Zn–S nearest across (its joined cell's furthest atom, of Cd, moved 1.32 Å; less sure, for charge in r²SCAN's own bands, a rearranged joined cell and a rearranged bare slab)"], "bonding": "shortest distance across 2.29 Å (Zn–S, the film's atom first); contacts within 1.17 times their covalent radii and 0.7 Å of both atoms' shortest: Zn–S 7.3 per nm² at 2.29–2.54 Å, P–Cd 5.8 per nm² at 2.51–2.56 Å, Zn–Cd 1.5 per nm² at 2.94 Å", "structure": {"cell_A": [[0.0, 8.29, 0.0], [-8.29, 0.0, 0.0], [0.0, 0.0, 60.48]], "symbols": "S Cd Cd S S Cd Cd S S Cd Cd S S Cd Cd S S Cd Cd S S Cd Cd S S Cd Cd S S Cd Cd S S Cd Cd S S Cd Cd S S Cd Cd S S Cd Cd S S Cd Cd S S Cd Cd S S Cd Cd S S Cd Cd S P P Zn Zn Zn Zn Zn Zn P P P P Zn Zn Zn Zn Zn Zn P P P P Zn Zn Zn Zn Zn Zn P P P P Zn Zn Zn Zn Zn Zn P P P P Zn Zn Zn Zn Zn Zn P P P P Zn Zn Zn Zn Zn Zn P P P P Zn Zn Zn Zn Zn Zn P P P P Zn Zn Zn Zn Zn Zn P P", "substrate_atoms": 64, "positions_from_the_learned_potential_A": [[-6.32, 4.14, 7.47], [-6.19, 2.54, 9.23], [-2.04, 1.6, 9.22], [-8.28, 2.07, 10.63], [-8.27, 6.22, 10.63], [-8.27, 8.29, 12.1], [-0.02, 4.15, 12.1], [-6.22, 4.15, 13.56], [-2.07, 4.15, 13.56], [-2.07, 6.22, 15.02], [-2.07, 2.07, 15.02], [-0.0, 2.07, 16.49], [-0.0, 6.22, 16.49], [-4.15, 4.15, 17.95], [0.0, 4.15, 17.95], [-6.22, 4.15, 19.42], [-2.07, 4.15, 19.42], [-6.22, 2.07, 20.88], [-2.07, 2.07, 20.88], [-0.0, 2.07, 22.35], [-0.0, 6.22, 22.35], [-4.15, 4.15, 23.82], [0.0, 4.15, 23.82], [-6.22, 4.15, 25.28], [-2.07, 4.15, 25.28], [-2.05, 6.22, 26.73], [-2.1, 2.07, 26.73], [-0.0, 2.01, 28.16], [-0.0, 6.3, 28.21], [-0.06, 0.05, 29.8], [-8.07, 4.14, 29.42], [-2.07, 4.27, 31.07], [-2.17, 8.28, 7.47], [-2.05, 6.68, 9.23], [-6.19, 5.75, 9.22], [-4.14, 6.21, 10.63], [-4.13, 2.08, 10.63], [-4.13, 4.14, 12.1], [-4.17, 0.0, 12.1], [-2.07, 0.0, 13.56], [-6.22, 0.0, 13.56], [-6.22, 2.07, 15.02], [-6.22, 6.22, 15.02], [-4.15, 6.22, 16.49], [-4.15, 2.07, 16.49], [0.0, 0.0, 17.95], [-4.15, 0.0, 17.95], [-2.07, 0.0, 19.42], [-6.22, 0.0, 19.42], [-2.07, 6.22, 20.88], [-6.22, 6.22, 20.88], [-4.15, 6.22, 22.35], [-4.15, 2.07, 22.35], [0.0, 0.0, 23.82], [-4.15, 0.0, 23.82], [-2.07, 0.0, 25.28], [-6.22, 0.0, 25.28], [-6.19, 2.06, 26.73], [-6.24, 6.23, 26.72], [-4.14, 6.28, 28.18], [-4.14, 2.01, 28.24], [-4.4, 4.18, 29.48], [-4.08, 8.22, 29.82], [-6.22, 8.16, 31.19], [-2.07, 8.22, 53.01], [-6.21, 8.22, 52.86], [-0.02, 8.22, 51.97], [-4.11, 8.27, 51.96], [-2.07, 6.57, 51.28], [-2.06, 1.59, 51.28], [-6.21, 1.54, 51.06], [-6.2, 6.61, 51.07], [-4.08, 2.0, 50.09], [-4.08, 6.14, 50.09], [-0.04, 6.15, 50.1], [-0.04, 2.01, 50.09], [-7.97, 4.08, 48.98], [-4.42, 4.08, 48.96], [-4.37, 8.21, 48.83], [-8.03, 8.22, 48.84], [-2.04, 1.99, 48.45], [-2.05, 6.16, 48.45], [-2.06, 4.07, 47.44], [-6.21, 4.07, 47.41], [-2.06, 8.22, 47.34], [-6.21, 8.22, 47.32], [-6.2, 2.03, 46.28], [-6.2, 6.12, 46.28], [-3.85, 4.07, 45.9], [-0.27, 4.07, 45.9], [-0.27, 8.22, 45.79], [-3.85, 8.22, 45.79], [-4.17, 2.04, 44.65], [-4.17, 6.11, 44.65], [-8.24, 6.11, 44.65], [-8.24, 2.04, 44.65], [-2.06, 1.72, 43.52], [-2.06, 6.43, 43.51], [-6.21, 6.43, 43.4], [-6.21, 1.72, 43.4], [-8.25, 4.07, 43.02], [-4.16, 4.08, 43.02], [-2.06, 4.07, 41.99], [-2.06, 8.22, 41.96], [-6.21, 4.07, 41.89], [-6.21, 8.22, 41.87], [-0.01, 8.22, 40.83], [-4.11, 8.22, 40.83], [-2.06, 5.86, 40.45], [-2.06, 2.28, 40.45], [-6.2, 2.28, 40.34], [-6.21, 5.86, 40.34], [-4.1, 1.96, 39.2], [-4.1, 6.18, 39.2], [-0.02, 6.18, 39.2], [-0.02, 1.96, 39.2], [-8.0, 4.07, 38.06], [-4.42, 4.07, 38.06], [-4.42, 8.22, 37.95], [-7.99, 8.22, 37.95], [-2.06, 1.98, 37.57], [-2.06, 6.17, 37.57], [-2.06, 4.07, 36.53], [-6.21, 4.06, 36.55], [-2.06, 8.23, 36.41], [-6.22, 8.19, 36.39], [-6.17, 2.04, 35.38], [-6.09, 6.05, 35.32], [-3.69, 4.11, 34.83], [-0.18, 4.13, 35.12], [-0.06, 8.0, 35.07], [-3.95, 8.13, 34.91], [-4.11, 2.03, 33.81], [-4.2, 6.11, 33.76], [-8.25, 6.06, 33.72], [-8.1, 2.07, 33.86], [-1.86, 0.99, 33.61], [-2.15, 6.31, 32.57], [-6.16, 6.1, 32.39], [-6.11, 1.9, 32.35], [-0.07, 3.92, 32.34], [-2.95, 2.26, 31.72], [-2.04, 0.1, 31.34], [-6.24, 4.02, 31.21]], "relaxed_positions_A": [[-6.32, 4.14, 7.47], [-6.19, 2.54, 9.23], [-2.04, 1.6, 9.22], [-8.28, 2.07, 10.63], [-8.27, 6.22, 10.63], [-8.27, 8.29, 12.1], [-0.02, 4.15, 12.1], [-6.22, 4.15, 13.56], [-2.07, 4.15, 13.56], [-2.07, 6.22, 15.02], [-2.07, 2.07, 15.02], [0.0, 2.07, 16.49], [0.0, 6.22, 16.49], [-4.15, 4.15, 17.95], [0.0, 4.15, 17.95], [-6.22, 4.15, 19.42], [-2.07, 4.15, 19.42], [-6.22, 2.07, 20.88], [-2.07, 2.07, 20.88], [0.0, 2.07, 22.35], [0.0, 6.22, 22.35], [-4.15, 4.15, 23.82], [0.0, 4.15, 23.82], [-6.22, 4.15, 25.28], [-2.07, 4.15, 25.28], [-2.04, 6.22, 26.73], [-2.09, 2.07, 26.74], [-0.0, 2.0, 28.15], [0.0, 6.29, 28.21], [-0.03, 0.05, 29.81], [-8.09, 4.13, 29.45], [-2.07, 4.26, 31.05], [-2.17, 8.28, 7.47], [-2.05, 6.68, 9.23], [-6.19, 5.75, 9.22], [-4.14, 6.21, 10.63], [-4.13, 2.08, 10.63], [-4.13, 4.14, 12.1], [-4.17, 0.0, 12.1], [-2.07, 0.0, 13.56], [-6.22, 0.0, 13.56], [-6.22, 2.07, 15.02], [-6.22, 6.22, 15.02], [-4.15, 6.22, 16.49], [-4.15, 2.07, 16.49], [0.0, 0.0, 17.95], [-4.15, 0.0, 17.95], [-2.07, 0.0, 19.42], [-6.22, 0.0, 19.42], [-2.07, 6.22, 20.88], [-6.22, 6.22, 20.88], [-4.15, 6.22, 22.35], [-4.15, 2.07, 22.35], [0.0, 0.0, 23.82], [-4.15, 0.0, 23.82], [-2.07, 0.0, 25.28], [-6.22, 0.0, 25.28], [-6.19, 2.06, 26.74], [-6.24, 6.23, 26.73], [-4.14, 6.28, 28.16], [-4.14, 2.02, 28.24], [-4.37, 4.2, 29.5], [-4.12, 8.23, 29.81], [-6.22, 8.17, 31.21], [-2.07, 8.22, 53.06], [-6.21, 8.22, 52.9], [-0.02, 8.22, 52.02], [-4.11, 8.26, 52.01], [-2.07, 6.56, 51.33], [-2.06, 1.59, 51.33], [-6.21, 1.54, 51.11], [-6.2, 6.61, 51.12], [-4.08, 2.0, 50.14], [-4.08, 6.14, 50.14], [-0.04, 6.15, 50.15], [-0.04, 2.01, 50.14], [-7.97, 4.08, 49.02], [-4.43, 4.08, 49.01], [-4.37, 8.21, 48.88], [-8.03, 8.22, 48.89], [-2.05, 1.99, 48.5], [-2.05, 6.16, 48.5], [-2.06, 4.07, 47.49], [-6.21, 4.07, 47.46], [-2.06, 8.22, 47.39], [-6.21, 8.22, 47.37], [-6.2, 2.03, 46.33], [-6.2, 6.12, 46.33], [-3.85, 4.07, 45.95], [-0.27, 4.07, 45.95], [-0.27, 8.22, 45.84], [-3.85, 8.22, 45.84], [-4.17, 2.04, 44.7], [-4.17, 6.11, 44.7], [-8.24, 6.11, 44.7], [-8.24, 2.04, 44.7], [-2.06, 1.72, 43.56], [-2.06, 6.43, 43.56], [-6.21, 6.43, 43.45], [-6.21, 1.72, 43.45], [-8.25, 4.07, 43.07], [-4.16, 4.07, 43.07], [-2.06, 4.07, 42.03], [-2.06, 8.22, 42.01], [-6.21, 4.07, 41.94], [-6.21, 8.22, 41.91], [-0.02, 8.22, 40.88], [-4.11, 8.22, 40.88], [-2.06, 5.86, 40.5], [-2.06, 2.28, 40.5], [-6.21, 2.28, 40.39], [-6.21, 5.86, 40.39], [-4.1, 1.96, 39.25], [-4.1, 6.18, 39.25], [-0.03, 6.18, 39.25], [-0.03, 1.96, 39.25], [-8.0, 4.07, 38.11], [-4.42, 4.07, 38.11], [-4.42, 8.22, 38.0], [-8.0, 8.22, 38.0], [-2.06, 1.97, 37.62], [-2.06, 6.17, 37.62], [-2.06, 4.07, 36.58], [-6.2, 4.06, 36.58], [-2.05, 8.22, 36.46], [-6.21, 8.19, 36.42], [-6.2, 2.04, 35.41], [-6.09, 6.04, 35.34], [-3.67, 4.11, 34.85], [-0.21, 4.13, 35.14], [-0.06, 8.01, 35.1], [-3.94, 8.13, 34.93], [-4.1, 2.03, 33.81], [-4.19, 6.11, 33.77], [-8.28, 6.07, 33.73], [-8.12, 2.07, 33.87], [-1.86, 0.97, 33.58], [-2.17, 6.32, 32.54], [-6.16, 6.1, 32.42], [-6.11, 1.92, 32.37], [-0.05, 3.94, 32.37], [-2.98, 2.26, 31.7], [-2.05, 0.09, 31.31], [-6.23, 4.02, 31.21]], "largest_force_eV_per_A": 0.033}, "notes_on_the_results": {"warnings": ["CdS's bare levels, and so the dipole, are those of its partly filled plane, and may be far from a real surface's. So may the line-up, where the crystals hardly bond.", "Zn₃P₂'s bare levels, and so the dipole, are those of its partly filled plane, and may be far from a real surface's. So may the line-up, where the crystals hardly bond.", "The joined cell has rearranged, moving an atom of P in Zn₃P₂ by 4.0 Å, and another search could end elsewhere.", "The crystals have begun to react or mix, and the values include that. These atoms have lost at least half of their shortest bonds to their own crystal, and are bonded to the other: 1 Zn of Zn₃P₂ (from P to S)."]}, "run_times": ["structure search with the learned potential PET-MAD and D3 (144 atoms): 441 s on 16 vCPUs (AMD EPYC).", "r²SCAN+rVV10 potentials and edges of a bulk crystal in our DFT code, 2 runs (2 to 40 atoms): 13 to 21 s each on 16 vCPUs (AMD EPYC, Intel Xeon).", "HSE06 band edges of a bulk crystal in our DFT code (2 atoms): 7 s on 16 vCPUs (Intel Xeon).", "HSE06 band edges of a bulk crystal in our DFT code (40 atoms): 12 s on 60 vCPUs (AMD EPYC).", "r²SCAN+rVV10 relaxation of a slab in our DFT code, 7 runs (64 to 144 atoms): 26 to 317 s each on 16 vCPUs (AMD EPYC, Intel Xeon).", "r²SCAN+rVV10 single point of a slab in our DFT code, 3 runs (144 atoms): 185 to 194 s each on 60 vCPUs (Intel Xeon).", "r²SCAN+rVV10 single point of a slab in our DFT code, 4 runs (64 to 80 atoms): 65 to 95 s each on 16 vCPUs (AMD EPYC, Intel Xeon)."]}